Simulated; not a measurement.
{"property": "nucleation of a metal on a surface: a small cluster", "metal": "Nb", "atoms": 2, "substrate": "Ru(0001), with a quarter layer of O in hcp hollows (2×2)", "series": ["Nb clusters on Ru(0001), with a quarter layer of O in hcp hollows (2×2), by the number of atoms", "Clusters of 2 atoms on Ru(0001), with a quarter layer of O in hcp hollows (2×2), by the metal", "Clusters of 2 Nb atoms, by the substrate"], "slab": "The slab was cut from the bulk crystal, with 4 atomic layers. The lowest 2 are held at the bulk's places. Its cell has 68 atoms.", "method": "Plane-wave PAW DFT, with a dipole correction, a 3×3 k-mesh and 0.15 eV of Gaussian smearing, from which the energies are extrapolated to none. r²SCAN+rVV10 (cutoff 570 eV) chose the structures. RPBE (510 eV) and PBEsol (510 eV) relaxed those again wherever they give a value, with no wider search. All are on r²SCAN+rVV10's lattice. In the DFT code each final energy had a search for lower electronic states with collinear spins, which doesn't try every magnetic order. There is no spin–orbit, zero-point or thermal term, and no vibrations were calculated. The free atom is in each method's lowest state, which needn't be the real atom's.", "search": "The learned potentials PET-MAD-S v1.6.0 and PET-OMat-S v1.0.0 (with D3) and a third one relaxed 486 random, grown and altered starts, some of them as deep as the lone adatom, and any that split or came within 4.3 Å of its periodic image was dropped. r²SCAN+rVV10 at 450 eV on a 2×2 k-mesh shifted off Γ began to relax 12 of their low structures, and went on with 4, of which 2 had the full settings. A potential also chose some of the relaxations' steps, but every structure here ends on DFT's own forces (at most 0.06 eV/Å, or 0.08 in the other relaxed methods). The lone adatom was relaxed from a structure that another search had found.", "definitions": "On the learned potentials most of this metal's clusters break bonds of this surface, so flat and heaped ones aren't compared. The energies are of the lowest structure that was met by relaxing clusters onto the surface, and include any reaction, so the binding against free atoms is only a lower bound. A positive binding is a gain.", "known_errors": "This method missed our own marks against measurements. In r²SCAN+rVV10, dimers' binding on metals had a median error of 47% (0.09 eV; always guessing the measured median gives 34%), too strong in 6 of 14, with the right sign in 10 of 11 changes over 0.1 eV. Lone atoms' binding, nearly all on metals, had a median error of 26% (0.53 eV; always guessing the measured median gives 15%), too strong in 21 of 26, with the right sign in 48 of 62 changes over 0.1 eV. Whether the flat cluster of six is the lower gave the observed wetting in 50 of 59 pairs, and wrongly said 'wets' in 9 and 'does not wet' in 0, while guessing that metals alone are wetted gets 50. No nitride, silica or passivated face was among these. A search of twice the effort from another seed, on 5 random pairs of this sort, ended over 0.1 eV lower for 3 of 10 structures and as much higher for 1 (by at most 0.6 eV, or 4% of that one's binding against free atoms).", "doubts": ["Some of these results are doubtful; see the notes after them."], "energies_eV": {"binding per atom, against lone adatoms": {"r²SCAN+rVV10": 0.8, "RPBE": 0.58, "PBEsol": 0.84}, "energy per atom over the bulk metal": {"r²SCAN+rVV10": -1.52, "RPBE": -1.63, "PBEsol": -1.25}, "binding per atom, against free atoms": {"r²SCAN+rVV10": 8.28, "RPBE": 8.02, "PBEsol": 8.96}}, "agreement_on_the_sign": {"binding per atom, against lone adatoms": "all 3 methods agree"}, "structures_in_r²SCAN+rVV10": {"surface_cell_ang": [[10.79, 0.0], [-5.39, 9.34]], "lowest": {"shape": "a line", "distances_between_neighbours_ang": [3.07], "each_atom's_nearest_in_the_slab_ang": ["O 1.84, O 1.85, O 1.96", "O 1.91, O 1.92"], "heights_over_the_clean_slab's_highest_atom_but_H_ang": [1.05, 0.86], "slab_bonds_parted": {"O–Ru": 8}, "largest_move_of_a_slab_atom_but_H_ang": 3.14, "bader_charge_e": 3.93, "atoms'_Hirshfeld_moments_muB": [0.0, 0.0], "moment_of_the_cell_muB": 0.0, "work_function_eV": 4.83, "binding_within_the_cluster_lifted_off_and_frozen_eV": 1.37, "binding_of_that_frozen_cluster_to_the_slab_eV": 15.19, "distance_to_its_periodic_image_ang": 7.7, "atoms_from_its_middle_ang": ["Nb -1.53 -0.06 0.10", "Nb 1.53 0.06 -0.10"], "nearest_slab_atoms_ang": ["O -1.99 1.71 -0.07", "O -3.06 -1.09 -0.03", "O 2.28 1.79 -0.40", "O 0.11 -0.26 1.16", "Ru 2.37 -0.92 -2.14", "Ru 0.98 1.64 -2.08", "Ru -0.34 -0.81 -2.09", "Ru -1.77 1.62 -2.10", "Ru -3.13 -0.86 -2.09", "Ru 3.63 1.53 -2.06"]}}, "lone_adatom": {"binding_against_the_free_atom_eV": {"r²SCAN+rVV10": 7.49, "RPBE": 7.44, "PBEsol": 8.12}, "in_r²SCAN+rVV10": {"each_atom's_nearest_in_the_slab_ang": ["O 1.87, O 1.87, O 1.87"], "heights_over_the_clean_slab's_highest_atom_but_H_ang": [0.92], "slab_bonds_parted": {"O–Ru": 7}, "largest_move_of_a_slab_atom_but_H_ang": 2.91, "bader_charge_e": 2.18, "atoms'_Hirshfeld_moments_muB": [0.0], "moment_of_the_cell_muB": 0.0, "work_function_eV": 5.01}}, "free_atom's_unpaired_electrons": {"r²SCAN+rVV10": 5.0, "RPBE": 5.0, "PBEsol": 5.0}, "bulk_metal_cohesive_energy_eV": {"r²SCAN+rVV10": 6.76, "RPBE": 6.39, "PBEsol": 7.7}, "clean_slab_in_r²SCAN+rVV10": {"work_function_eV": 5.3}, "notes_on_the_results": {"doubts": ["On the learned potentials, bonds of the slab parted under 94% of the clusters of four that were let down on it. Such structures are many, so a lower one may well have been missed, for the lone adatom too.", "The program questioned the state or energy of the free atom in PBEsol (fractionally_occupied_shell).", "The clean slab is magnetic in r²SCAN+rVV10, which may be an artefact, and the energies there include whatever of that magnetism the metal quenches."]}, "run_times": ["relaxations with a learned potential, and not DFT, 3 runs (69 to 70 atoms): 9 to 18 s each on one shared H100.", "search for a cluster's structures on the learned potential PET-MAD-S v1.6.0, 2 runs (69 to 70 atoms): 298 to 530 s each on 8 vCPUs (Intel Xeon).", "search for a cluster's structures on the learned potential PET-OMat-S v1.0.0, 2 runs (69 to 70 atoms): 222 to 612 s each on 8 vCPUs (AMD EPYC, Intel Xeon).", "r²SCAN+rVV10 points of a first look at a cluster, in the DFT code, 12 runs (69 to 70 atoms): 10 to 20 s each on one H100.", "r²SCAN+rVV10 points of a first look at a cluster (first steps chosen on PET-MAD-S v1.6.0, corrected to them), in the DFT code, 7 runs (69 to 70 atoms): 18 to 32 s each on one H100.", "r²SCAN+rVV10 points of a first look at a cluster (first steps chosen on PET-OMat-S v1.0.0, corrected to them), in the DFT code, 9 runs (69 to 70 atoms): 18 to 33 s each on one H100.", "r²SCAN+rVV10 points that relax a cluster, with the search for lower states (first steps chosen on PET-OMat-S v1.0.0, corrected to them), in the DFT code, 5 runs (69 to 70 atoms): 85 to 123 s each on one H100.", "search for a cluster's structures at the lone adatom's depth, on the learned potential PET-MAD-S v1.6.0 (70 atoms): 92 s on 16 vCPUs (AMD EPYC).", "search for a cluster's structures at the lone adatom's depth, on the learned potential PET-OMat-S v1.0.0 (70 atoms): 56 s on 16 vCPUs (AMD EPYC).", "r²SCAN+rVV10 points that relax a cluster, with the search for lower states (first steps chosen on PET-MAD-S v1.6.0, corrected to them), in the DFT code (70 atoms): 91 s on one H100.", "RPBE points that relax a cluster, with the search for lower states (first steps chosen on PET-MAD-S v1.6.0, corrected to them), in the DFT code (70 atoms): 58 s on one H100.", "PBEsol points that relax a cluster, with the search for lower states (first steps chosen on PET-MAD-S v1.6.0, corrected to them), in the DFT code (70 atoms): 53 s on one H100.", "r²SCAN+rVV10 single points of a cluster lifted off its slab, with the search for lower states, in the DFT code (2 atoms): 19 s on one H100.", "r²SCAN+rVV10 relaxation of a clean slab (68 atoms): 922 s on 16 vCPUs (AMD EPYC).", "test of whether clusters break a slab's bonds, on the learned potential PET-MAD-S v1.6.0 (72 atoms): 332 s on 4 vCPUs (AMD EPYC).", "test of whether clusters break a slab's bonds, on the learned potential PET-OMat-S v1.0.0 (72 atoms): 177 s on 4 vCPUs (AMD EPYC).", "drawing of a cluster's random starts, 5 runs (69 to 71 atoms): 2 to 4 s each on 4 vCPUs (AMD EPYC, Intel Xeon).", "RPBE relaxation of a clean slab, 2 runs (68 atoms): 31 to 399 s each on 16 vCPUs (AMD EPYC).", "RPBE points that relax a cluster, with the search for lower states (first steps chosen on PET-OMat-S v1.0.0, corrected to them), in the DFT code, 2 runs (69 atoms): 32 to 33 s each on one H100.", "PBEsol relaxation of a clean slab, 2 runs (68 atoms): 29 to 449 s each on 16 vCPUs (AMD EPYC).", "PBEsol points that relax a cluster, with the search for lower states (first steps chosen on PET-OMat-S v1.0.0, corrected to them), in the DFT code, 2 runs (69 atoms): 27 to 30 s each on one H100.", "r²SCAN+rVV10 points that relax a cluster, with the search for lower states, in the DFT code (69 atoms): 71 s on one H100.", "RPBE points that relax a cluster, with the search for lower states, in the DFT code (69 atoms): 37 s on one H100.", "PBEsol points that relax a cluster, with the search for lower states, in the DFT code (69 atoms): 28 s on one H100.", "r²SCAN+rVV10 single point of a clean slab, with the search for lower states, in the DFT code (68 atoms): 1,071 s on 16 vCPUs (AMD EPYC).", "r²SCAN+rVV10 states of a free atom in the DFT code (1 atoms): 95 s on 8 vCPUs (AMD EPYC).", "r²SCAN+rVV10 relaxation of a bulk metal in the DFT code (1 atoms): 14 s on 8 vCPUs (AMD EPYC).", "RPBE single point of a clean slab, with the search for lower states, in the DFT code (68 atoms): 249 s on 16 vCPUs (AMD EPYC).", "RPBE states of a free atom in the DFT code (1 atoms): 28 s on 8 vCPUs (AMD EPYC).", "RPBE relaxation of a bulk metal in the DFT code (1 atoms): 11 s on 8 vCPUs (AMD EPYC).", "PBEsol single point of a clean slab, with the search for lower states, in the DFT code (68 atoms): 247 s on 16 vCPUs (AMD EPYC).", "PBEsol states of a free atom in the DFT code (1 atoms): 17 s on 8 vCPUs (AMD EPYC).", "PBEsol relaxation of a bulk metal in the DFT code (1 atoms): 14 s on 8 vCPUs (AMD EPYC)."]}